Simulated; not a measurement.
{"title": "Diffusion of W through Ti₃SiC₂, as an interstitial", "series": ["Guests in Ti₃SiC₂, between the sites", "W in conducting carbides, between the sites"], "method": "Plane-wave PAW DFT in our DFT code, in a neutral periodic cell of the ideal crystal, of fixed size, at 0 K, with no zero-point energy or spin–orbit coupling. The learned potential PET-OMat-S 1.0 proposed starting structures, and gives none of the values. r²SCAN relaxed them with quicker settings: a 2×2×2 k-mesh, a smearing of 0.2 eV, coarser grids, larger cores for a host's late metals, and plane waves that fade out around 390 eV. r²SCAN's energies are single points at those structures, on a 6×6×4 mesh (interpolated from a coarser one) with that cutoff at 390 eV and a search for lower electronic and magnetic states, and are extrapolated from a smearing of 0.1 eV to none. PBEsol, RPBE and optB86b-vdW gave single points on the coarse mesh, with spin only where r²SCAN has moments and with those structures stretched to each one's own lattice, and take r²SCAN's correction for the mesh. HSE06 did likewise at r²SCAN's lattice, for r²SCAN's lowest form and highest saddle alone, though a hybrid on so coarse a mesh is unreliable in a conductor.", "search": "The potential found 25 forms and tried 91 paths between them. r²SCAN then made 21 relaxations, screened the saddles that could matter by single points, and made 12 climbing-image elastic bands, from bent starts. No saddle's vibrations were calculated. The search lets the guest push out a host atom that stays near, but adds no other defect to the ideal crystal. This is diffusion through the perfect lattice, while in a real film grain boundaries are often much faster.", "definitions": "The migration barrier is the highest saddle of the lowest path found on which the guest can travel without end, over the defect's lowest form. The highest saddle over the guest's own element is the solution energy plus the barrier. The guest comes from body-centred cubic W. The host's formation energy takes its carbon from diamond. A relaxation volume is by how much the defect would swell the crystal at a fixed shape (which the bulk modulus also assumes), and directions are on the conventional cell's three axes.", "known_errors": "Interstitials' barriers in compounds haven't been checked against measurements. In tests, a final mesh 1.6 times as dense moved 9 barriers by 0.01 eV on average (0.4% of their size, and 0.03 eV at most), and 21 vacancies' formation energies by 0.03 eV on average (1.4% of their size, and 0.13 eV at most). Cells of twice the size moved 14 barriers by 0.09 eV on average (3.0% of their size, and 0.39 eV at most), and 12 vacancies' formation energies by 0.07 eV on average (2.3% of their size, and 0.29 eV at most). VASP in our DFT code's place moved 7 barriers by 0.01 eV on average (0.3% of their size, and 0.02 eV at most), and 4 vacancies' formation energies by 0.01 eV on average (0.3% of their size, and 0.02 eV at most). The search can miss a lower path or form. Of 53 routes that a test searched again, twice as hard and with other potentials, 4 ended with a saddle or a resting form over 0.1 eV lower, and 2 with one that much higher, by up to 23% of the barrier. ", "host": {"name": "Ti₃SiC₂", "structure": "layered MAX phase", "space_group": "P6_3/mmc (194)", "r²SCAN lattice constants, Å": [3.067, 3.067, 17.681], "r²SCAN bulk modulus, GPa": 193, "supercell": "192 sites, at least 12.27 Å from their images", "formation energy, eV per atom": {"r²SCAN": -0.97, "PBEsol": -0.93, "RPBE": -0.86, "optB86b-vdW": -0.93}, "r²SCAN mean Bader charges, e": {"Ti": 1.62, "Si": -1.04, "C": -1.92}}, "values": {"migration barrier, eV": {"r²SCAN": 0.53, "PBEsol": 0.53, "RPBE": 0.51, "optB86b-vdW": 0.56, "HSE06": 0.56}, "solution energy, eV": {"r²SCAN": 2.65, "PBEsol": 2.82, "RPBE": 2.65, "optB86b-vdW": 2.83}, "highest saddle over the guest's own element, eV": {"r²SCAN": 3.18, "PBEsol": 3.35, "RPBE": 3.16, "optB86b-vdW": 3.39}, "directions": "That barrier is for travel within the (0 0 1) plane or any equivalent. No way in all three dimensions was established.", "agreement": "r²SCAN, PBEsol, RPBE and optB86b-vdW put the migration barrier from 0.51 to 0.56 eV, a spread of 9% of r²SCAN's value."}, "rates": {"about": "Each is log₁₀ of a rate in s⁻¹, as ν exp(−E/kT) with that functional's energy. ν is 2.5 THz, the frequency in a sine-shaped well of the limiting hop's r²SCAN height, length and mass. That leaves out the entropy and the number of equivalent hops, which can add two or more decades, and an error of 0.1 eV is 0.75 decades at 400 °C.", "one interstitial's passages over the highest saddle": {"100 °C": {"r²SCAN": 5.2, "PBEsol": 5.2, "RPBE": 5.5, "optB86b-vdW": 4.9}, "400 °C": {"r²SCAN": 8.4, "PBEsol": 8.4, "RPBE": 8.6, "optB86b-vdW": 8.2}, "800 °C": {"r²SCAN": 9.9, "PBEsol": 9.9, "RPBE": 10.0, "optB86b-vdW": 9.8}}}, "the lowest form, in r²SCAN": {"form": "The guest lies off the sites, 0.93 Å from the nearest. Empty or shared sites: Si (0.9 Å from the guest), Si (3.4 Å from the guest). An atom of Si (2.4 Å from the guest) lies off the sites, 2.32 Å from an atom of Si. An atom of Si (4.2 Å from the guest) lies off the sites, 2.39 Å from an atom of Si.", "guest's nearest atoms' distances, Å": {"Si": [2.37, 2.48, 2.53, 2.72], "Ti": [2.56, 2.56, 2.68, 2.68]}, "guest's Bader charge, e": -0.78, "guest's Bader volume, Å³": 20.1, "guest's moment, μB": 0.0, "relaxation volume, Å³": 15.6, "atoms around the guest (x y z from it, Å)": "Si -2.30 -0.58 0.00; Si 2.46 0.34 0.00; Si 0.70 -2.43 0.00; Ti 0.69 1.21 2.15; Ti 0.69 1.21 -2.15; Ti -0.87 -1.46 2.07; Ti -0.87 -1.46 -2.07; Si 0.50 2.68 0.00; Ti 2.18 -1.44 2.03; Ti 2.18 -1.44 -2.03; C 0.66 -0.59 3.20; C 0.66 -0.59 -3.20; Ti -2.39 1.19 -2.01; Ti -2.39 1.19 2.01"}, "the highest saddle, in r²SCAN": {"on a hop in which": "the guest moves 1.41 Å, an atom of Si moves 1.03 Å and an atom of Si moves 1.03 Å", "guest's nearest atoms' distances, Å": {"Si": [2.42, 2.58, 2.63, 2.79, 2.91], "Ti": [2.52, 2.52, 2.89, 2.89, 2.94, 2.94]}, "guest's Bader charge, e": -0.7, "guest's Bader volume, Å³": 19.9, "guest's moment, μB": 0.0, "relaxation volume, Å³": 15.9, "atoms around the guest (x y z from it, Å)": "Si -2.20 -1.02 0.00; Ti 1.09 0.70 2.17; Ti 1.09 0.70 -2.17; Si 2.58 -0.09 0.00; Si 1.11 2.38 0.00; Si 1.01 -2.61 0.00; Ti -0.50 -1.96 2.06; Ti -0.50 -1.96 -2.06; Si -1.77 2.31 0.00; Ti -1.97 0.66 2.08; Ti -1.97 0.66 -2.08"}, "path": {"about": "Energies here are r²SCAN's with the quicker settings, over form A, which is the lowest with the final ones. These hops can be repeated without end, and each round advances the guest by 2.66 Å along [2 1 0] on average.", "forms": {"A": {"energy, eV": 0.0, "form": "The guest lies off the sites, 0.93 Å from the nearest. Empty or shared sites: Si (0.9 Å from the guest), Si (3.4 Å from the guest). An atom of Si (2.4 Å from the guest) lies off the sites, 2.32 Å from an atom of Si. An atom of Si (4.2 Å from the guest) lies off the sites, 2.39 Å from an atom of Si."}}, "hops": [{"from": "A", "to": "A", "in which": "an atom of Si moves 1.49 Å, an atom of Si moves 1.49 Å and the guest moves 1.33 Å", "top, eV": 0.44}, {"from": "A", "to": "A", "in which": "the guest moves 1.41 Å, an atom of Si moves 1.03 Å and an atom of Si moves 1.03 Å", "top, eV": 0.55}, {"from": "A", "to": "A", "in which": "an atom of Si moves 2.4 Å, an atom of Si moves 1.91 Å, an atom of Si moves 1.91 Å, an atom of Si moves 1.17 Å and an atom of Si moves 1.17 Å", "top, eV": 0.46}]}, "run_times": ["r²SCAN relaxation of the perfect supercell, in our DFT code (192 atoms): 189 s on 16 vCPUs (AMD EPYC).", "r²SCAN single points at the full cutoff, on the fine mesh with a search for lower electronic states, and on the coarse mesh, in our DFT code, 5 runs (192 to 193 atoms): 1,131 to 3,867 s each on 32 vCPUs (AMD EPYC, AMD EPYC 9755, Intel Xeon).", "single points in PBEsol, RPBE, optB86b-vdW, in our DFT code, 2 runs (192 to 193 atoms): 349 to 2,875 s each on 8 vCPUs (AMD EPYC, Intel Xeon).", "relaxations of a reference crystal or molecule in each functional, in our DFT code, 10 runs (1 to 12 atoms): 4 to 38 s each on 8 vCPUs (AMD EPYC).", "a search for forms and paths with the learned potential PET-OMat-S 1.0, which only proposes structures (193 atoms): 2,190 s on 8 vCPUs (AMD EPYC).", "a stretch of the search for the lowest path, which is many r²SCAN relaxations and elastic bands, in our DFT code, 10 runs (193 atoms): 2 to 7,910 s each on 16 vCPUs (AMD EPYC, AMD EPYC 9755, Intel Xeon).", "single points in HSE06, in our DFT code (193 atoms): 76 s on one H100."]}